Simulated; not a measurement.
{"title": "Diffusion of Br through Ru, as an interstitial", "series": ["Br in elemental metals, between the sites", "Light impurities in Ru, between the sites"], "method": "Plane-wave PAW DFT in VASP 6.6.1, in a neutral periodic cell of the ideal crystal, of fixed size, with no spin–orbit coupling. The supercells have no spin, though PBEsol tested the guest's main structures for a moment. The learned potentials PET-OMat-S 1.0 and PET-MAD-S 1.6 proposed structures and shaped the optimiser's steps, and give none of the values. r²SCAN relaxed them with quicker settings: a coarse 3×3×2 k-mesh, a smearing of 0.2 eV, a cutoff of 400 eV, and softer PAW datasets, some with fewer semicore shells. Those also gave the guest's force constants, by central differences with the host held still. Its final energies are single points at 500 eV, with the recommended or harder datasets, on a 6×6×5 mesh in the coarse mesh's density (Harris's energy), extrapolated from a smearing of 0.1 eV to none. For those each structure was given any symmetry that it had within 0.1 Å, and stretched to those datasets' lattice, which was relaxed at 800 eV. r²SCAN+rVV10, PBEsol and RPBE gave single points at those structures on the coarse mesh, stretched to each one's own lattice (for r²SCAN+rVV10 only to first order, by the pressure), and take r²SCAN's correction for the mesh and its force constants. Each relaxed its own gases and elements.", "search": "Between them the potentials found 6 forms and tried 57 paths. r²SCAN's runs on those that could matter numbered 8 for single points, 2 for relaxations and 2 for searches for saddles. Each new saddle that converged was followed down to its ends. Twenty random cases were searched again, harder and from another seed but with the same potentials. They gave no path that was over 0.02 eV (1%) lower. The guest may push out a host atom that stays near, but the crystal has no other defect. In a real film, grain boundaries are often much faster than the lattice.", "definitions": "A migration barrier is the highest saddle of the lowest path found on which the guest can travel without end in those directions, over its lowest form. Directions are on the conventional cell's three axes. The diffusivity is a lone interstitial's, from harmonic transition-state theory for each hop found, summed over the crystal's network of them. It counts only the guest's own vibrations, and leaves out the host's, tunnelling, recrossing, expansion, melting and changes of phase. The theory fails where a barrier is under a few kT, and an error of 0.1 eV is 0.75 decades at 400 °C. The activation energy and D₀ are those of the tangent to ln D against 1/kT. The permeability is the interstitials' steady flux times a film's thickness, with 1 bar of each named gas on one side and no guest on the other. It assumes a dilute solution, surfaces in equilibrium with the gases, and that no compound of the guest forms, so under a reactive gas it's only a coefficient, to be scaled down to the guest's real activity. A relaxation volume is the defect's swelling of the crystal at a fixed shape: the rise in the cell's pressure times its volume, over the bulk modulus for an even scaling of the perfect crystal. A free crystal's can differ much where the crystal is anisotropic or its atoms shift under pressure, and a small one even in sign. The strain energy is roughly what the even swelling would release, and hasn't been taken off.", "known_errors": "We found no sound measurement for this sort of guest and host, so these values are unchecked. In tests, a still finer mesh moved barriers by up to 0.04 eV (3%) in eight cases, harder datasets at 600 eV by up to 0.01 eV (1%) in six, and a self-consistent density by as much in five. The fine mesh's own correction can be 0.2 eV (about 10%), so the path that the coarse one chose may not be quite the lowest. The cell's size wasn't tested. Relaxation volumes come from the coarse mesh, and were up to 12% off for five interstitials, and probably about 20% for copper's vacancy, though one doubtful test gave 50%. A hop that seemed to lie well under the highest had only one single point, which can miss its top.", "doubts": ["Some of these results are doubtful; see the notes after them."], "host": {"name": "Ru", "structure": "hexagonal close-packed", "space_group": "P6_3/mmc (194)", "r²SCAN lattice constants, Å": [2.708, 2.708, 4.268], "r²SCAN bulk modulus, under a uniform stretch with no relaxation, GPa": 339, "supercell": "96 sites, about 11 Å or more from their images"}, "traps": "In r²SCAN, a vacancy binds this guest by 8.22 eV. With vacancies in equilibrium, r²SCAN has only about 10^-42 of the guests as interstitials at 400 °C. So a measured diffusivity would be that much lower, unless the guest moves faster with vacancies, which wasn't calculated. Such traps lower the effective diffusivity, but not the steady permeation by interstitials.", "values": {"migration barrier within the (0 0 1) plane, eV": {"static": {"r²SCAN": 0.64, "r²SCAN+rVV10": 0.64, "PBEsol": 0.6, "RPBE": 0.6}, "with zero-point energies": {"r²SCAN": 0.63, "r²SCAN+rVV10": 0.62, "PBEsol": 0.59, "RPBE": 0.59}}, "migration barrier in all three dimensions, eV": {"static": {"r²SCAN": 0.98, "r²SCAN+rVV10": 0.98, "PBEsol": 0.97, "RPBE": 0.91}, "with zero-point energies": {"r²SCAN": 0.95, "r²SCAN+rVV10": 0.95, "PBEsol": 0.94, "RPBE": 0.88}}, "agreement": "r²SCAN, r²SCAN+rVV10, PBEsol and RPBE put the lowest static barrier from 0.60 to 0.64 eV, a spread of 6% of r²SCAN's value.", "diffusivity in the fastest direction": {"direction, in r²SCAN at 400 °C": "within the (0 0 1) plane", "log₁₀ D, with D in m²/s": {"100 °C": {"r²SCAN": -15.2, "r²SCAN+rVV10": -15.1, "PBEsol": -14.6, "RPBE": -14.7}, "400 °C": {"r²SCAN": -11.3, "r²SCAN+rVV10": -11.3, "PBEsol": -11.0, "RPBE": -11.0}, "800 °C": {"r²SCAN": -9.5, "r²SCAN+rVV10": -9.5, "PBEsol": -9.3, "RPBE": -9.3}}, "activation energy at 400 °C, eV": {"r²SCAN": 0.64, "r²SCAN+rVV10": 0.64, "PBEsol": 0.6, "RPBE": 0.6}, "log₁₀ D₀ at 400 °C, with D₀ in m²/s": {"r²SCAN": -6.5, "r²SCAN+rVV10": -6.5, "PBEsol": -6.5, "RPBE": -6.5}}, "diffusivity in the slowest direction": {"direction, in r²SCAN at 400 °C": "along [0 0 1]", "log₁₀ D, with D in m²/s": {"100 °C": {"r²SCAN": -19.2, "r²SCAN+rVV10": -19.2, "PBEsol": -19.1, "RPBE": -18.3}, "400 °C": {"r²SCAN": -13.4, "r²SCAN+rVV10": -13.4, "PBEsol": -13.3, "RPBE": -12.8}, "800 °C": {"r²SCAN": -10.7, "r²SCAN+rVV10": -10.7, "PBEsol": -10.6, "RPBE": -10.4}}, "activation energy at 400 °C, eV": {"r²SCAN": 0.97, "r²SCAN+rVV10": 0.97, "PBEsol": 0.96, "RPBE": 0.9}, "log₁₀ D₀ at 400 °C, with D₀ in m²/s": {"r²SCAN": -6.1, "r²SCAN+rVV10": -6.1, "PBEsol": -6.1, "RPBE": -6.1}}, "log₁₀ of the permeability in the fastest direction, in atoms m⁻¹ s⁻¹": {"under Br₂": {"100 °C": {"r²SCAN": -120.2, "r²SCAN+rVV10": -120.1, "PBEsol": -118.1, "RPBE": -117.3}, "400 °C": {"r²SCAN": -59.0, "r²SCAN+rVV10": -58.9, "PBEsol": -57.8, "RPBE": -57.4}, "800 °C": {"r²SCAN": -30.5, "r²SCAN+rVV10": -30.5, "PBEsol": -29.8, "RPBE": -29.6}}, "under HBr and H₂": {"100 °C": {"r²SCAN": -127.8, "r²SCAN+rVV10": -127.6, "PBEsol": -125.7, "RPBE": -124.1}, "400 °C": {"r²SCAN": -63.4, "r²SCAN+rVV10": -63.3, "PBEsol": -62.2, "RPBE": -61.4}, "800 °C": {"r²SCAN": -33.5, "r²SCAN+rVV10": -33.4, "PBEsol": -32.7, "RPBE": -32.2}}}}, "the lowest form, in r²SCAN": {"form": "The guest lies 1.47 Å from the nearest site, which is one of Ru.", "guest's nearest atoms' distances, Å": {"Ru": [2.14, 2.16, 2.16, 2.16]}, "guest's Bader charge, e": -0.15, "guest's Bader volume, Å³": 12.7, "quanta of the guest's vibrations, meV": [40, 40, 47], "relaxation volume, Å³": 27.2, "strain energy of the fixed cell, eV": 0.6, "atoms around the guest (x y z from it, Å)": "Ru 0.00 0.00 -2.14; Ru 1.71 -0.99 0.88; Ru -1.71 -0.99 0.88; Ru 0.00 1.98 0.88; Ru 0.00 0.00 2.81; Ru 2.72 -0.01 -1.51; Ru -2.72 -0.01 -1.51; Ru -1.35 2.36 -1.51; Ru 1.35 2.36 -1.51; Ru 1.37 -2.35 -1.51; Ru -1.37 -2.35 -1.51; Ru 2.70 1.56 0.66; Ru -2.70 1.56 0.66; Ru 0.00 -3.12 0.66"}, "the highest saddle for travel within the (0 0 1) plane, in r²SCAN": {"on a hop in which": "the guest moves 1.46 Å", "form": "The guest lies 1.52 Å from the nearest site, which is one of Ru.", "guest's nearest atoms' distances, Å": {"Ru": [2.14, 2.14, 2.14, 2.51, 2.51, 2.55, 2.56]}, "guest's Bader charge, e": -0.27, "guest's Bader volume, Å³": 12.5, "quanta of the guest's vibrations across the path, meV": [45, 48], "relaxation volume, Å³": 26.6, "strain energy of the fixed cell, eV": 0.58, "atoms around the guest (x y z from it, Å)": "Ru -0.87 -0.50 -1.89; Ru 0.99 -1.50 1.17; Ru -0.80 1.60 1.17; Ru 2.07 -0.44 -1.34; Ru 0.66 2.01 -1.34; Ru 2.07 1.19 0.90; Ru -2.08 -1.20 0.88; Ru -0.68 -0.39 3.01; Ru -2.06 1.95 -1.30; Ru 0.65 -2.76 -1.30"}, "the highest saddle for travel in all three dimensions, in r²SCAN": {"on a hop in which": "the guest moves 1.31 Å", "form": "The guest lies 0.97 Å from the nearest site, which is one of Ru. Site with no atom of its own within 0.7 Å: Ru (1.0 Å from the guest). An atom of Ru (2.1 Å from the guest) lies off the sites, or shares one.", "guest's nearest atoms' distances, Å": {"Ru": [2.14, 2.21, 2.21, 2.31, 2.44]}, "guest's Bader charge, e": -0.23, "guest's Bader volume, Å³": 13.0, "quanta of the guest's vibrations across the path, meV": [32, 45], "relaxation volume, Å³": 27.5, "strain energy of the fixed cell, eV": 0.62, "atoms around the guest (x y z from it, Å)": "Ru 1.84 1.07 0.17; Ru -0.52 -2.14 0.17; Ru -2.11 0.62 0.17; Ru -0.57 -0.33 -2.21; Ru -0.56 -0.32 2.35; Ru -0.55 2.87 0.12; Ru 2.21 -1.91 0.12; Ru 0.83 2.08 -2.08; Ru 2.22 -0.32 -2.08; Ru 0.82 2.08 2.33; Ru 2.21 -0.33 2.33; Ru -1.87 2.07 -2.05; Ru 0.86 -2.66 -2.05"}, "path": {"about": "These hops can be repeated without end, with any steps between forms that differ by under 0.35 Å, which are taken to have no barrier and aren't listed. Energies here are r²SCAN's with the quicker settings, which can be 0.1 eV or more off, over form A, which is the lowest. A form with no energy wasn't fully relaxed in DFT, and its shape may be a learned potential's.", "forms": {"A": {"energy, eV": 0.0, "form": "The guest lies 1.47 Å from the nearest site, which is one of Ru.", "guest's nearest atoms' distances, Å": {"Ru": [2.14, 2.16, 2.16, 2.16]}}, "B": {"energy, eV": null, "form": "The guest lies 1.78 Å from the nearest site, which is one of Ru.", "guest's nearest atoms' distances, Å": {"Ru": [2.21, 2.21, 2.23, 2.26, 2.27, 2.28]}}}, "hops": [{"from": "A", "to": "B", "in which": "the guest moves 1.46 Å", "top, eV": 0.67}, {"from": "B", "to": "A", "in which": "the guest moves 1.46 Å", "top, eV": 0.67}]}, "notes_on_the_results": {"doubts": ["The fixed cell holds 0.60 eV of strain with the lowest interstitial, and in a larger one its energy would probably be lower by half of that or more.", "The fixed cell holds 0.58 eV of strain with the highest saddle, and in a larger one its energy would probably be lower by half of that or more.", "The fixed cell holds 0.62 eV of strain with the highest saddle of a further direction, and in a larger one its energy would probably be lower by half of that or more."]}, "run_times": ["a perfect crystal, relaxed in r²SCAN in VASP, 3 runs (2 atoms): 57 to 216 s each on 32 vCPUs (AMD EPYC, Intel Xeon).", "a perfect crystal, relaxed in PBEsol in VASP, 2 runs (2 atoms): 61 to 92 s each on 32 vCPUs (AMD EPYC).", "a perfect crystal, relaxed in RPBE in VASP, 2 runs (2 atoms): 104 to 131 s each on 32 vCPUs (AMD EPYC).", "a perfect crystal, relaxed in r²SCAN+rVV10 in VASP, 2 runs (2 atoms): 146 to 169 s each on 32 vCPUs (AMD EPYC, Intel Xeon).", "a reference gas, relaxed in r²SCAN in VASP, with its vibrations, 3 runs (2 atoms): 171 to 225 s each on 16 vCPUs (AMD EPYC).", "a reference gas, relaxed in PBEsol in VASP, with its vibrations, 3 runs (2 atoms): 78 to 195 s each on 16 vCPUs (AMD EPYC).", "a reference gas, relaxed in RPBE in VASP, with its vibrations, 3 runs (2 atoms): 80 to 177 s each on 16 vCPUs (AMD EPYC).", "a reference gas, relaxed in r²SCAN+rVV10 in VASP, with its vibrations, 3 runs (2 atoms): 389 to 766 s each on 16 vCPUs (AMD EPYC).", "single points in r²SCAN and r²SCAN+rVV10 in VASP, with Bader charges by critic2, and r²SCAN's levels on the fine mesh, 4 runs (96 to 97 atoms): 4,371 to 13,683 s each on 32 vCPUs (AMD EPYC, Intel Xeon).", "a PBEsol single point in VASP, on the coarse mesh, 4 runs (96 to 97 atoms): 1,315 to 2,207 s each on 16 vCPUs (AMD EPYC, Intel Xeon).", "a RPBE single point in VASP, on the coarse mesh, 4 runs (96 to 97 atoms): 1,550 to 2,574 s each on 16 vCPUs (AMD EPYC, Intel Xeon).", "a search for forms and paths with the learned potential PET-OMat-S 1.0, which only proposes structures (97 atoms): 617 s on 8 vCPUs (AMD EPYC).", "a search for forms and paths with the learned potential PET-MAD-S 1.6, which only proposes structures (97 atoms): 709 s on 8 vCPUs (AMD EPYC).", "the choice of the next runs, with any further paths from the learned potential PET-OMat-S 1.0, 3 runs: 2 s each on 4 vCPUs (AMD EPYC, Intel Xeon).", "a r²SCAN single point in VASP, to screen a proposed structure, 8 runs (97 atoms): 843 to 1,890 s each on 16 vCPUs (AMD EPYC, Intel Xeon).", "a r²SCAN relaxation in VASP, with the guest's force constants, 2 runs (97 atoms): 4,064 to 7,375 s each on 32 vCPUs (AMD EPYC, Intel Xeon).", "a r²SCAN search for a saddle in VASP, with the guest's force constants and a descent to its ends, 2 runs (97 atoms): 8,517 to 8,908 s each on 32 vCPUs (AMD EPYC).", "PBEsol single points in VASP, with and without spin, 2 runs (97 atoms): 2,139 to 2,707 s each on 16 vCPUs (Intel Xeon)."]}